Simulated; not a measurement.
{"series": "The 180° wall on (21-30), an IDB* with a kink every 2½ cells, whose step moves those kinks, in GaN, on its own relaxed lattice, with a defect at (0.333, 0.667, 0) and (−0.667, −0.333, 0) of the non-polar parent's cell, in a supercell of 216 sites", "what_changes": "the defect", "about": "These values are gathered from the members' own records, and the series may have further members that aren't given here. A pair of members is compared in the methods that have both. The methods disagree on it if two put it in opposite orders, each by more than any stated margin, and it's otherwise too close to tell if one is within that margin. Signs are counted likewise. A percentage is null where the mean size is within the margin. Agreement between methods doesn't show that they're right.", "quantities": [{"quantity": "the defect's binding energy to the wall, in eV", "methods_and_checks": ["Plane-wave PAW DFT at 0 K in the DFT code. The structures are r²SCAN+rVV10's, and the other methods are single points on those, scaled to their own lattices. No measured binding energy was found. In cells of 1.5 to 2.25 times the area, those of 54 cases in wurtzites changed on average by 7% of their mean size (one more took another form), three in PbTiO₃ by 27% and nine in HfO₂ by 23%."], "members": [{"member": "B in place of Ga paired with Sc in place of Ga, neutral", "r²SCAN+rVV10": 0.33, "r²SCAN": 0.336, "PBEsol": 0.321, "LDA": 0.338, "HSE06": 0.348}, {"member": "Mg in place of Ga paired with Hf in place of Ga, neutral", "r²SCAN+rVV10": 0.135, "r²SCAN": 0.128, "PBEsol": 0.128, "LDA": 0.14, "HSE06": 0.123}, {"member": "Sc in place of Ga paired with Sc in place of Ga, neutral", "r²SCAN+rVV10": 0.119, "r²SCAN": 0.109, "PBEsol": 0.119, "LDA": 0.136, "HSE06": 0.105}], "agreement": {"margin": 0.02, "all methods": {"on_each_member's_sign": {"agree": 3, "disagree": 0}, "on_each_pair's_order": {"agree": 2, "disagree": 0, "too_close_to_tell": 1}}, "r²SCAN against r²SCAN+rVV10": {"on_each_member's_sign": {"agree": 3, "disagree": 0}, "on_each_pair's_order": {"agree": 2, "disagree": 0, "too_close_to_tell": 1}, "mean_difference": -0.00367, "mean_absolute_difference_as_percent_of_the_mean_size": 3.9, "mean_absolute_difference_in_changes_between_members_as_percent_of_their_mean_size": 7.6}, "PBEsol against r²SCAN+rVV10": {"on_each_member's_sign": {"agree": 3, "disagree": 0}, "on_each_pair's_order": {"agree": 2, "disagree": 0, "too_close_to_tell": 1}, "mean_difference": -0.00533, "mean_absolute_difference_as_percent_of_the_mean_size": 2.7, "mean_absolute_difference_in_changes_between_members_as_percent_of_their_mean_size": 4.3}, "LDA against r²SCAN+rVV10": {"on_each_member's_sign": {"agree": 3, "disagree": 0}, "on_each_pair's_order": {"agree": 2, "disagree": 0, "too_close_to_tell": 1}, "mean_difference": 0.01, "mean_absolute_difference_as_percent_of_the_mean_size": 5.1, "mean_absolute_difference_in_changes_between_members_as_percent_of_their_mean_size": 5.7}, "HSE06 against r²SCAN+rVV10": {"on_each_member's_sign": {"agree": 3, "disagree": 0}, "on_each_pair's_order": {"agree": 2, "disagree": 0, "too_close_to_tell": 1}, "mean_difference": -0.00267, "mean_absolute_difference_as_percent_of_the_mean_size": 7.5, "mean_absolute_difference_in_changes_between_members_as_percent_of_their_mean_size": 15.2}}}, {"quantity": "the highest climb to pass the defect, in the harder direction, less the clean wall's barrier, in eV", "methods_and_checks": ["Plane-wave PAW DFT at 0 K in the DFT code. The structures are r²SCAN+rVV10's, and the other methods are single points on those, scaled to their own lattices. These barriers are for a periodic cell, and none has been checked against a measurement. In AlN eight defects' effects on one changed by 100% of their mean size, on average, in a cell of twice the area."], "members": [{"member": "B in place of Ga paired with Sc in place of Ga, neutral", "r²SCAN+rVV10": 0.33, "r²SCAN": 0.336, "PBEsol": 0.321, "LDA": 0.338, "HSE06": 0.348}, {"member": "Mg in place of Ga paired with Hf in place of Ga, neutral", "r²SCAN+rVV10": 0.209, "r²SCAN": 0.209, "PBEsol": 0.203, "LDA": 0.205, "HSE06": 0.213}, {"member": "Sc in place of Ga paired with Sc in place of Ga, neutral", "r²SCAN+rVV10": 0.119, "r²SCAN": 0.109, "PBEsol": 0.12, "LDA": 0.136, "HSE06": 0.106}], "agreement": {"margin": 0.02, "all methods": {"on_each_member's_sign": {"agree": 3, "disagree": 0}, "on_each_pair's_order": {"agree": 3, "disagree": 0}}, "r²SCAN against r²SCAN+rVV10": {"on_each_member's_sign": {"agree": 3, "disagree": 0}, "on_each_pair's_order": {"agree": 3, "disagree": 0}, "mean_difference": -0.00133, "mean_absolute_difference_as_percent_of_the_mean_size": 2.4, "mean_absolute_difference_in_changes_between_members_as_percent_of_their_mean_size": 7.6}, "PBEsol against r²SCAN+rVV10": {"on_each_member's_sign": {"agree": 3, "disagree": 0}, "on_each_pair's_order": {"agree": 3, "disagree": 0}, "mean_difference": -0.00467, "mean_absolute_difference_as_percent_of_the_mean_size": 2.4, "mean_absolute_difference_in_changes_between_members_as_percent_of_their_mean_size": 4.7}, "LDA against r²SCAN+rVV10": {"on_each_member's_sign": {"agree": 3, "disagree": 0}, "on_each_pair's_order": {"agree": 3, "disagree": 0}, "mean_difference": 0.007, "mean_absolute_difference_as_percent_of_the_mean_size": 4.4, "mean_absolute_difference_in_changes_between_members_as_percent_of_their_mean_size": 10.0}, "HSE06 against r²SCAN+rVV10": {"on_each_member's_sign": {"agree": 3, "disagree": 0}, "on_each_pair's_order": {"agree": 3, "disagree": 0}, "mean_difference": 0.003, "mean_absolute_difference_as_percent_of_the_mean_size": 5.3, "mean_absolute_difference_in_changes_between_members_as_percent_of_their_mean_size": 14.7}}}]}